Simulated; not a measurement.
{"series": "Adsorption of the methylaluminium chlorides on TiN(111), with a full layer of NH in the places of the next N, beyond DFT", "what_changes": "the number of Cl", "about": "These values are gathered from the members' own records, and the series may have further members that aren't given here. A pair of members is compared in the methods that have both. The methods disagree on it if two put it in opposite orders, each by more than any stated margin, and it's otherwise too close to tell if one is within that margin. Signs are counted likewise. A percentage is null where the mean size is within the margin. Agreement between methods doesn't show that they're right.", "quantities": [{"quantity": "adsorption energy, in eV", "methods_and_checks": ["Plane-wave PAW DFT, with one adsorbate in a periodic slab's cell. A learned potential proposed the poses, r²SCAN+rVV10 relaxed the best, and the other functionals took its lowest structure, which they relaxed again on metals and left as it was elsewhere, so another form may be lower in them. Each value is for the lowest structure found in which the adsorbate stays whole, counted from the clean slab and the free adsorbate, and is negative for binding. A member that reacted in every start, or in effect in its lowest structure, is missing. Reactions weren't searched for and no barrier was calculated, so a member with no remark on a lower product may be only metastable too. Members can also differ in their cell, as each one's coverage shows, and unlike surfaces in their slab's thickness and in how fully they're ended. The methods beyond DFT are single points on r²SCAN+rVV10's structures. The RPA takes the whole slab and PBEsol's orbitals, and rSE adds renormalised single excitations. A CCSD(T)-corrected value is RPA+rSE's on the slab, or failing that r²SCAN+rVV10's, plus CCSD(T)'s difference from it on a capped cluster."], "members": [{"member": "AlMe3", "note": "1.1 per nm²; Al bonded to the surface's N at 2.04 Å; counted from the monomer, though its vapour can be largely dimers; in r²SCAN+rVV10 its class is unchecked against measurements; in RPA its class is unchecked against measurements", "RPA": -0.74, "r²SCAN+rVV10": -1.0, "rev-vdW-DF2": -0.8, "vdW-DF2": -0.47}, {"member": "AlMe2Cl", "note": "1.1 per nm²; Al bonded to the surface's N at 1.93 Å, hydrogen-bonded, with 1 N–H bond of the slab opened; counted from the monomer, though its vapour can be largely dimers; in r²SCAN+rVV10 its class is unchecked against measurements; in RPA its class is unchecked against measurements", "RPA": -1.24, "r²SCAN+rVV10": -1.5, "rev-vdW-DF2": -1.28, "vdW-DF2": -0.93}, {"member": "AlCl3", "note": "1.1 per nm²; Al bonded to the surface's N at 1.86 Å, hydrogen-bonded, with 1 N–H bond of the slab opened; counted from the monomer, though its vapour can be largely dimers; in r²SCAN+rVV10 its class is unchecked against measurements; in RPA its class is unchecked against measurements", "RPA": -2.1, "r²SCAN+rVV10": -2.37, "rev-vdW-DF2": -2.15, "vdW-DF2": -1.74}], "agreement": {"margin": 0.05, "all methods": {"on_each_member's_sign": {"agree": 3, "disagree": 0}, "on_each_pair's_order": {"agree": 3, "disagree": 0}}, "r²SCAN+rVV10 against RPA": {"on_each_member's_sign": {"agree": 3, "disagree": 0}, "on_each_pair's_order": {"agree": 3, "disagree": 0}, "mean_difference": -0.263, "mean_absolute_difference_as_percent_of_the_mean_size": 19.4, "mean_absolute_difference_in_changes_between_members_as_percent_of_their_mean_size": 0.7}, "rev-vdW-DF2 against RPA": {"on_each_member's_sign": {"agree": 3, "disagree": 0}, "on_each_pair's_order": {"agree": 3, "disagree": 0}, "mean_difference": -0.05, "mean_absolute_difference_as_percent_of_the_mean_size": 3.7, "mean_absolute_difference_in_changes_between_members_as_percent_of_their_mean_size": 1.5}, "vdW-DF2 against RPA": {"on_each_member's_sign": {"agree": 3, "disagree": 0}, "on_each_pair's_order": {"agree": 3, "disagree": 0}, "mean_difference": 0.313, "mean_absolute_difference_as_percent_of_the_mean_size": 23.0, "mean_absolute_difference_in_changes_between_members_as_percent_of_their_mean_size": 6.6}}}]}